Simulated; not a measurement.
{"series": "Thermal ALD from Cu(hfac)(cod) and Al(CH3CH(CH2)CH3)3", "what_changes": "the film or its face", "about": "These values are gathered from the members' own records, and the series may have further members that aren't given here. A pair of members is compared in the methods that have both. The methods disagree on it if two put it in opposite orders, each by more than any stated margin, and it's otherwise too close to tell if one is within that margin. Signs are counted likewise. A percentage is null where the mean size is within the margin. Agreement between methods doesn't show that they're right.", "quantities": [{"quantity": "the lowest temperature at which one dose of the precursor by itself leaves a C atom a nm² in broken ligands, in K", "methods_and_checks": ["Our own mean-field simulations of thermal ALD on one face of the film, every 25 °C from 50 to 650 °C, with rate constants from plane-wave DFT: rev-vdW-DF2's structures and vibrations, and each functional's single points. Doses are 10 Pa of the precursor for 2 s and 100 Pa of each co-reactant for 10 s. optB88-vdW is close kin to rev-vdW-DF2, and RPBE has no dispersion, which can give a molecule a false barrier to landing. The model has only the film's own surface and buries free carbon only where a quantity says so, so it can miss the decomposition that ends a real window. It assumes that by-products never return, so that an uphill cycle can run, that a dose of Si or B limits itself, and that just one layer of a compound film can react in a cycle, and mixes freely. It also assumes that H and a co-reactant's own species don't crowd the precursor's, though in DFT's layers they do. Many windows rest on that, so a note gives rev-vdW-DF2's value with shared crowding where it differs. Each cycle has its own list of steps, whose choice can change a carbon-bearing precursor's growth hundreds of times, and decide whether there is any. A full layer can jam, since a step's products need their whole size in it, which can give a false lack of growth. Growth can be very sensitive to those sizes: making one residue 7% smaller cut one cycle's a hundredfold, and giving fragments that differ only in H their own sizes, in place of one, moved some onsets by over 200 K, in several functionals alike. Growth counts as the film's where it's near its composition, the precursor doesn't go on depositing with its residues, and no one foreign solid stays favoured, with over one atom a nm² of its foreign elements on the face, through all the doses (in unlimited growth, the precursor's) of the last cycle, or of most of the last ones where they swing. One usually is after some dose, so a real film may be impure. Growth doesn't count as self-limited where a longer dose of the precursor, or of a co-reactant with Al or Zn, was found to raise the deposit steeply, to several layers. All four functionals put every checked deposition from a halide, a carbonyl or RuO4 too far uphill, by about half of its enthalpy's mean size, so a lack of growth, or etching, may be false even where they agree. This model missed our pass mark against published processes (70% of each outcome right, and temperatures within 50 K, better than guessing their median and 75% in order). So did an earlier version, whose cases guided its changes. It ran at its own doses, on flat faces, and is fitted to no case, but wasn't built blind to any. Growth counted, self-limited or not, at any temperature that the paper tried, unless one foreign solid stayed favoured. The figures are rev-vdW-DF2's. Its new cases are too few for a pass. Of 6 processes that grew the metal, it grew it in 3, but all of those are just old cases with one more dose. In 6 that grew an oxide or a nitride, it grew no metal, but nothing else either. For 7 precursors, its temperatures of decomposition were a mean 219 K from the published ones (42% of the absolute temperature; +162 K with its sign), or 120 K (23%; +40 K) if their carbon can become graphite, against 85 K for guessing their median. Many of the published ones are only upper bounds, and one is disputed. On the old cases, which are no test of the changes, it grew the metal in 19 of the 24 that did (RPBE in 4, and rev-vdW-DF2 in 2 if every adsorbate crowds every other), and wrongly in 3 of the 11 that didn't. It was off by 78 K (16%; +58 K) in 18 lowest reported temperatures of growth, against 47 K for guessing, and by 267 K (50%; +255 K) in 8 of decomposition, or 126 K (24%; +37 K) with graphite, against 86 K. Temperatures outside 50 to 650 °C count as those ends, and without graphite 9 of the 15 precursors didn't decompose below 650 °C. Most of the processes that grew the metal burn the ligands of Ru, Rh or Ir, and none confirms the model's growth from a chloride, or of a silicide or an aluminide. The model also missed our pass mark on published processes for Co, Cu, Ni, Pt, W and four nitrides, with no silicide or aluminide among them. They were listed beforehand, but the model was then changed after runs on closely related cycles, and a few weren't calculated. In rev-vdW-DF2 it grew the metal in 13 of 15 that did (7 if every adsorbate crowds every other, and 4 in RPBE), though two of those were only a Cu precursor's own decomposition. The count stayed at 13 until more of nitrogen's steps were added, which made it 14, but that came after these results had been seen, so the gain is no test. It grew the metal in just 2 of 12 more that had been set aside as poorer tests. It grew a conducting nitride in 2 of 10 that did, and only from 450 °C. Of 28 that gave an oxide, another nitride or nothing, it wrongly grew the conductor in 11 (4 with that crowding), and nothing in 14. With O₂ or O₃ as the only co-reactant, all 12 processes of Co, Cu, Ni and W really gave oxides, but it gave the metal in 7. It was off by a mean 122 K (23% of the absolute temperature; +89 K with its sign) in 11 lowest reported temperatures of growth, most of all on the nitrides, against 79 K for guessing their median. In 11 temperatures of decomposition, many only bounds and none on Cu or Ni, it was off by 264 K (51%; +264 K), or 135 K (26%; +84 K) with graphite, against 66 K. Those figures count as 650 °C the 2 that didn't grow below that, and the 7 that didn't decompose (1 with graphite)."], "members": [{"member": "η₂-CuAl(001)", "note": "Perhaps lower in rev-vdW-DF2, r²SCAN+rVV10, optB88-vdW and RPBE. As the precursor lands, a ligand already lets go of much of its hold on the metal, so its binding includes that, and its first barriers aren't those of the whole molecule. Whether a search finds such a form is partly chance, and can make similar precursors' binding differ by over 2 eV. The precursor's carbon has no sink in the model's main runs, so any that stays shuts the face, and limits the growth by assumption. A lack of deposition by the precursor alone, or a window's upper end, is therefore no sign that it's stable. In the other limit, if its carbon can also become graphite with no barrier, which may be too easy, the precursor alone still stops up to 650 °C in rev-vdW-DF2. Other residues, or fragments that don't reach bare C, can still shut the face, so that is no sign of stability either. Near or below the simulated amounts of F* and O*, DFT's layers rebuild the face or react, so their saturation is unsure, and a real face may go on reacting.", "rev-vdW-DF2": 323.0, "r²SCAN+rVV10": 323.0, "optB88-vdW": 323.0, "RPBE": 323.0}, {"member": "θ-CuAl₂(001)", "note": "Perhaps lower in rev-vdW-DF2, r²SCAN+rVV10, optB88-vdW and RPBE. As the precursor lands, a ligand already lets go of much of its hold on the metal, so its binding includes that, and its first barriers aren't those of the whole molecule. Whether a search finds such a form is partly chance, and can make similar precursors' binding differ by over 2 eV. The precursor's carbon has no sink in the model's main runs, so any that stays shuts the face, and limits the growth by assumption. A lack of deposition by the precursor alone, or a window's upper end, is therefore no sign that it's stable. In the other limit, if its carbon can also become graphite with no barrier, which may be too easy, the precursor alone still stops up to 650 °C in rev-vdW-DF2. Other residues, or fragments that don't reach bare C, can still shut the face, so that is no sign of stability either. Near or below the simulated amounts of F*, DFT's layers rebuild the face or react, so their saturation is unsure, and a real face may go on reacting.", "rev-vdW-DF2": 323.0, "r²SCAN+rVV10": 323.0, "optB88-vdW": 323.0, "RPBE": 323.0}, {"member": "θ-CuAl₂(101)", "note": "Perhaps lower in rev-vdW-DF2, r²SCAN+rVV10, optB88-vdW and RPBE. As the precursor lands, a ligand already lets go of much of its hold on the metal, so its binding includes that, and its first barriers aren't those of the whole molecule. Whether a search finds such a form is partly chance, and can make similar precursors' binding differ by over 2 eV. The precursor's carbon has no sink in the model's main runs, so any that stays shuts the face, and limits the growth by assumption. A lack of deposition by the precursor alone, or a window's upper end, is therefore no sign that it's stable. In the other limit, if its carbon can also become graphite with no barrier, which may be too easy, the precursor alone still stops up to 650 °C in rev-vdW-DF2. Other residues, or fragments that don't reach bare C, can still shut the face, so that is no sign of stability either. Near or below the simulated amounts of F*, DFT's layers rebuild the face or react, so their saturation is unsure, and a real face may go on reacting.", "rev-vdW-DF2": 323.0, "r²SCAN+rVV10": 323.0, "optB88-vdW": 323.0, "RPBE": 323.0}], "agreement": {"margin": 25.0, "all methods but RPBE": {"on_each_member's_sign": {"agree": 3, "disagree": 0}, "on_each_pair's_order": {"agree": 0, "disagree": 0, "too_close_to_tell": 3}}, "all methods": {"on_each_member's_sign": {"agree": 3, "disagree": 0}, "on_each_pair's_order": {"agree": 0, "disagree": 0, "too_close_to_tell": 3}}, "r²SCAN+rVV10 against rev-vdW-DF2": {"on_each_member's_sign": {"agree": 3, "disagree": 0}, "on_each_pair's_order": {"agree": 0, "disagree": 0, "too_close_to_tell": 3}, "mean_difference": 0.0, "mean_absolute_difference_as_percent_of_the_mean_size": 0.0, "mean_absolute_difference_in_changes_between_members_as_percent_of_their_mean_size": null}, "optB88-vdW against rev-vdW-DF2": {"on_each_member's_sign": {"agree": 3, "disagree": 0}, "on_each_pair's_order": {"agree": 0, "disagree": 0, "too_close_to_tell": 3}, "mean_difference": 0.0, "mean_absolute_difference_as_percent_of_the_mean_size": 0.0, "mean_absolute_difference_in_changes_between_members_as_percent_of_their_mean_size": null}, "RPBE against rev-vdW-DF2": {"on_each_member's_sign": {"agree": 3, "disagree": 0}, "on_each_pair's_order": {"agree": 0, "disagree": 0, "too_close_to_tell": 3}, "mean_difference": 0.0, "mean_absolute_difference_as_percent_of_the_mean_size": 0.0, "mean_absolute_difference_in_changes_between_members_as_percent_of_their_mean_size": null}}}, {"quantity": "the width of the film's window of self-limited growth up to 400 °C, in K (25 for each temperature in it)", "methods_and_checks": ["Our own mean-field simulations of thermal ALD on one face of the film, every 25 °C from 50 to 650 °C, with rate constants from plane-wave DFT: rev-vdW-DF2's structures and vibrations, and each functional's single points. Doses are 10 Pa of the precursor for 2 s and 100 Pa of each co-reactant for 10 s. optB88-vdW is close kin to rev-vdW-DF2, and RPBE has no dispersion, which can give a molecule a false barrier to landing. The model has only the film's own surface and buries free carbon only where a quantity says so, so it can miss the decomposition that ends a real window. It assumes that by-products never return, so that an uphill cycle can run, that a dose of Si or B limits itself, and that just one layer of a compound film can react in a cycle, and mixes freely. It also assumes that H and a co-reactant's own species don't crowd the precursor's, though in DFT's layers they do. Many windows rest on that, so a note gives rev-vdW-DF2's value with shared crowding where it differs. Each cycle has its own list of steps, whose choice can change a carbon-bearing precursor's growth hundreds of times, and decide whether there is any. A full layer can jam, since a step's products need their whole size in it, which can give a false lack of growth. Growth can be very sensitive to those sizes: making one residue 7% smaller cut one cycle's a hundredfold, and giving fragments that differ only in H their own sizes, in place of one, moved some onsets by over 200 K, in several functionals alike. Growth counts as the film's where it's near its composition, the precursor doesn't go on depositing with its residues, and no one foreign solid stays favoured, with over one atom a nm² of its foreign elements on the face, through all the doses (in unlimited growth, the precursor's) of the last cycle, or of most of the last ones where they swing. One usually is after some dose, so a real film may be impure. Growth doesn't count as self-limited where a longer dose of the precursor, or of a co-reactant with Al or Zn, was found to raise the deposit steeply, to several layers. All four functionals put every checked deposition from a halide, a carbonyl or RuO4 too far uphill, by about half of its enthalpy's mean size, so a lack of growth, or etching, may be false even where they agree. This model missed our pass mark against published processes (70% of each outcome right, and temperatures within 50 K, better than guessing their median and 75% in order). So did an earlier version, whose cases guided its changes. It ran at its own doses, on flat faces, and is fitted to no case, but wasn't built blind to any. Growth counted, self-limited or not, at any temperature that the paper tried, unless one foreign solid stayed favoured. The figures are rev-vdW-DF2's. Its new cases are too few for a pass. Of 6 processes that grew the metal, it grew it in 3, but all of those are just old cases with one more dose. In 6 that grew an oxide or a nitride, it grew no metal, but nothing else either. For 7 precursors, its temperatures of decomposition were a mean 219 K from the published ones (42% of the absolute temperature; +162 K with its sign), or 120 K (23%; +40 K) if their carbon can become graphite, against 85 K for guessing their median. Many of the published ones are only upper bounds, and one is disputed. On the old cases, which are no test of the changes, it grew the metal in 19 of the 24 that did (RPBE in 4, and rev-vdW-DF2 in 2 if every adsorbate crowds every other), and wrongly in 3 of the 11 that didn't. It was off by 78 K (16%; +58 K) in 18 lowest reported temperatures of growth, against 47 K for guessing, and by 267 K (50%; +255 K) in 8 of decomposition, or 126 K (24%; +37 K) with graphite, against 86 K. Temperatures outside 50 to 650 °C count as those ends, and without graphite 9 of the 15 precursors didn't decompose below 650 °C. Most of the processes that grew the metal burn the ligands of Ru, Rh or Ir, and none confirms the model's growth from a chloride, or of a silicide or an aluminide. The model also missed our pass mark on published processes for Co, Cu, Ni, Pt, W and four nitrides, with no silicide or aluminide among them. They were listed beforehand, but the model was then changed after runs on closely related cycles, and a few weren't calculated. In rev-vdW-DF2 it grew the metal in 13 of 15 that did (7 if every adsorbate crowds every other, and 4 in RPBE), though two of those were only a Cu precursor's own decomposition. The count stayed at 13 until more of nitrogen's steps were added, which made it 14, but that came after these results had been seen, so the gain is no test. It grew the metal in just 2 of 12 more that had been set aside as poorer tests. It grew a conducting nitride in 2 of 10 that did, and only from 450 °C. Of 28 that gave an oxide, another nitride or nothing, it wrongly grew the conductor in 11 (4 with that crowding), and nothing in 14. With O₂ or O₃ as the only co-reactant, all 12 processes of Co, Cu, Ni and W really gave oxides, but it gave the metal in 7. It was off by a mean 122 K (23% of the absolute temperature; +89 K with its sign) in 11 lowest reported temperatures of growth, most of all on the nitrides, against 79 K for guessing their median. In 11 temperatures of decomposition, many only bounds and none on Cu or Ni, it was off by 264 K (51%; +264 K), or 135 K (26%; +84 K) with graphite, against 66 K. Those figures count as 650 °C the 2 that didn't grow below that, and the 7 that didn't decompose (1 with graphite)."], "members": [{"member": "η₂-CuAl(001)", "note": "As the precursor lands, a ligand already lets go of much of its hold on the metal, so its binding includes that, and its first barriers aren't those of the whole molecule. Whether a search finds such a form is partly chance, and can make similar precursors' binding differ by over 2 eV. The precursor's carbon has no sink in the model's main runs, so any that stays shuts the face, and limits the growth by assumption. A lack of deposition by the precursor alone, or a window's upper end, is therefore no sign that it's stable. In the other limit, if its carbon can also become graphite with no barrier, which may be too easy, the precursor alone still stops up to 650 °C in rev-vdW-DF2. Other residues, or fragments that don't reach bare C, can still shut the face, so that is no sign of stability either. Near or below the simulated amounts of F* and O*, DFT's layers rebuild the face or react, so their saturation is unsure, and a real face may go on reacting.", "rev-vdW-DF2": 0.0, "r²SCAN+rVV10": 0.0, "optB88-vdW": 0.0, "RPBE": 0.0}, {"member": "θ-CuAl₂(001)", "note": "As the precursor lands, a ligand already lets go of much of its hold on the metal, so its binding includes that, and its first barriers aren't those of the whole molecule. Whether a search finds such a form is partly chance, and can make similar precursors' binding differ by over 2 eV. The precursor's carbon has no sink in the model's main runs, so any that stays shuts the face, and limits the growth by assumption. A lack of deposition by the precursor alone, or a window's upper end, is therefore no sign that it's stable. In the other limit, if its carbon can also become graphite with no barrier, which may be too easy, the precursor alone still stops up to 650 °C in rev-vdW-DF2. Other residues, or fragments that don't reach bare C, can still shut the face, so that is no sign of stability either. Near or below the simulated amounts of F*, DFT's layers rebuild the face or react, so their saturation is unsure, and a real face may go on reacting.", "rev-vdW-DF2": 0.0, "r²SCAN+rVV10": 0.0, "optB88-vdW": 0.0, "RPBE": 0.0}, {"member": "θ-CuAl₂(101)", "note": "As the precursor lands, a ligand already lets go of much of its hold on the metal, so its binding includes that, and its first barriers aren't those of the whole molecule. Whether a search finds such a form is partly chance, and can make similar precursors' binding differ by over 2 eV. The precursor's carbon has no sink in the model's main runs, so any that stays shuts the face, and limits the growth by assumption. A lack of deposition by the precursor alone, or a window's upper end, is therefore no sign that it's stable. In the other limit, if its carbon can also become graphite with no barrier, which may be too easy, the precursor alone still stops up to 650 °C in rev-vdW-DF2. Other residues, or fragments that don't reach bare C, can still shut the face, so that is no sign of stability either. Near or below the simulated amounts of F*, DFT's layers rebuild the face or react, so their saturation is unsure, and a real face may go on reacting.", "rev-vdW-DF2": 0.0, "r²SCAN+rVV10": 0.0, "optB88-vdW": 0.0, "RPBE": 0.0}], "agreement": {"margin": 25.0, "all methods but RPBE": {"on_each_member's_sign": {"agree": 0, "disagree": 0, "too_close_to_tell": 3}, "on_each_pair's_order": {"agree": 0, "disagree": 0, "too_close_to_tell": 3}}, "all methods": {"on_each_member's_sign": {"agree": 0, "disagree": 0, "too_close_to_tell": 3}, "on_each_pair's_order": {"agree": 0, "disagree": 0, "too_close_to_tell": 3}}, "r²SCAN+rVV10 against rev-vdW-DF2": {"on_each_member's_sign": {"agree": 0, "disagree": 0, "too_close_to_tell": 3}, "on_each_pair's_order": {"agree": 0, "disagree": 0, "too_close_to_tell": 3}, "mean_difference": 0.0, "mean_absolute_difference_as_percent_of_the_mean_size": null, "mean_absolute_difference_in_changes_between_members_as_percent_of_their_mean_size": null}, "optB88-vdW against rev-vdW-DF2": {"on_each_member's_sign": {"agree": 0, "disagree": 0, "too_close_to_tell": 3}, "on_each_pair's_order": {"agree": 0, "disagree": 0, "too_close_to_tell": 3}, "mean_difference": 0.0, "mean_absolute_difference_as_percent_of_the_mean_size": null, "mean_absolute_difference_in_changes_between_members_as_percent_of_their_mean_size": null}, "RPBE against rev-vdW-DF2": {"on_each_member's_sign": {"agree": 0, "disagree": 0, "too_close_to_tell": 3}, "on_each_pair's_order": {"agree": 0, "disagree": 0, "too_close_to_tell": 3}, "mean_difference": 0.0, "mean_absolute_difference_as_percent_of_the_mean_size": null, "mean_absolute_difference_in_changes_between_members_as_percent_of_their_mean_size": null}}}]}